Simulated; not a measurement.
{"formula": "Ni6GeS2", "space_group": "I4mm", "property": "plasma frequency and Fermi velocity", "method": {"name": "r²SCAN", "program": "The DFT code and BoltzTraP2 26.3.1", "known_error": "In our tests on 28 metals, its plasma frequencies missed the measured ones by 13% in the median and were mostly too high, most of all in the magnets Fe and FeSn, at 1.7 and 2.6 times the measured."}, "notes": ["BoltzTraP2 interpolated the bands from 2269 irreducible k-points. The sums over the Fermi surface are at 300 K, without spin–orbit coupling, averaged over magnetic domains. The plasma frequency is Drude's, unscreened. All electrons are taken to have one mean free path λ, which isn't calculated. Correlations that make electrons heavier are left out.", "These are the figures of the magnetic order that is given, and can change much with that order."], "caution": "The crystal's structure or ground state is in some doubt; see the notes after the results.", "structure": {"cell": {"a": 3.517, "c": 17.839}, "sites": [["Ni", "2a", 0, 0, 0], ["Ni", "2a", 0, 0, 0.2916], ["Ni", "4b", 0, 0.5, 0.1002], ["Ni", "4b", 0, 0.5, 0.3988], ["Ge", "2a", 0, 0, 0.4981], ["S", "2a", 0, 0, 0.173], ["S", "2a", 0, 0, 0.8186]], "relaxed_in": "r²SCAN", "starting_structure": "a guess, made by putting other elements into a structure that a learned potential had relaxed, and scaling its cell"}, "values": {"plasma_frequency_eV": 2.23, "rms_fermi_velocity_1e5_m_per_s": 2.16, "resistivity_times_mean_free_path_1e-16_ohm_m2": 24.1, "lowest_plasma_frequency_eV": 0.87, "highest_plasma_frequency_eV": 2.66, "resistivity_times_mean_free_path_along_best_axis_1e-16_ohm_m2": 17.1, "resistivity_times_mean_free_path_along_worst_axis_1e-16_ohm_m2": 129, "spin_polarisation_of_current_percent": 2}, "ground_state": {"method": "r²SCAN", "program": "dft", "energy_above_hull_meV_per_atom": 42, "magnetic_order": "ferrimagnetic", "kind_of_order_is_decided_in_this_method": false}, "notes_on_the_results": {"notes": ["The plasma frequency is 2.66 eV in the ab plane and 0.87 along c, with a root mean square of 2.23.", "The resistivity times λ is 17.1 × 10⁻¹⁶ Ω m² in the ab plane and 129 along c, with a harmonic mean of 24.1.", "The mean plasma frequency is 1.59 eV for the majority spin and 1.56 eV for the minority spin, which add in squares. In these sums the two spins have 0.34 and 0.16 states per eV and atom, with root-mean-square velocities of 1.87 and 2.65 × 10⁵ m/s. With one relaxation time, the current's spin polarisation is 2%, in favour of the majority spin.", "The remaining notes are on the crystal's structure and ground state.", "The magnetic order is undecided, since the lowest states are too close to rank with confidence. DFT often gives a metal weak moments that the real one lacks, so this one's may not be real."]}, "run_times": {"this_property": ["r²SCAN single point with band energies, 15 runs (18 atoms, 400 k-points, spin-polarised): from 1.7 min (bands at 112 k-points) to 3.1 min (bands at 320 k-points) on 16 vCPUs (AMD EPYC), summing to 39 min.", "BoltzTraP2, band interpolation and Boltzmann transport, 4 runs (18 atoms): from 3 s (19 bands, 112 irreducible k-points) to 19 s (20 bands, 2,269 irreducible k-points) on 4 vCPUs (AMD EPYC), summing to 32 s.", "Together these used 10 vCPU-hours."]}}